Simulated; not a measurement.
{"material": "R-3m BaSiF₆(11-20) on P-3m1 CaMg₂Sb₂(0001)", "family": "junctions of semiconductors and insulators", "design": {"substrate": "CaMg2Sb2", "film": "BaSiF6", "fit": 1}, "method": "One abrupt interface between two stoichiometric slabs in vacuum, at 0 K, with the film strained to the substrate. Indices are on the axes of each space group's standard setting. Each crystal was relaxed beforehand in r²SCAN+rVV10 in VASP. The learned potential PET-MAD ranked its faces and endings, and with D3 chose the arrangement, and but for magnetic metals and some other magnets set the film's thinning and inner displacements and each slab's far face, which DFT holds as they are. r²SCAN+rVV10 in our DFT code (PAW, 480 eV, dipole correction) relaxed up to 6 Å on each side of the interface, and the same atoms of each slab alone, for up to three pairs of endings. The values are those of the pair with the highest work of separation less the cost of its two cuts, which is the potential's less what the bare slabs gain in DFT. Band edges are those of the unstrained bulk crystals in HSE06, plus any spin–orbit shift from r²SCAN in VASP, lined up by the atoms' potentials in each slab's middle, and followed to the interface along any field there.", "check_against_measurements": {"summary": "The valence offsets were compared with published measurements on 103 pairs, whatever face was measured, and the conduction offsets on 40, many of them derived from measured gaps. They were 0.91 and 0.93 eV off (root mean square). Half of the valence offsets were within 0.38 eV, but 19 missed by over 1 eV, and the worst by 3.9 eV. Sorted afterwards, those with a face that is said to be made neutral by a partly filled plane, or with a warning of a field, did no better than predicting no change, and those with a gap of over 6 eV were about 1.2 eV off. The work and the dipole are unchecked. About a fifth of the library was added after this comparison: most of its magnets, ordered alloys and semimetals, every crystal of over 24 atoms, and those with Pr, Nd or a noble gas.", "properties": {"valence offset": {"bar": "missed, with a mean error in a change of 0.92 eV, against a bar of 0.35 and 1.76 for predicting no change", "least_change_taken_as_resolved": "0.95 eV"}, "conduction offset": {"bar": "missed, with a mean error in a change of 0.70 eV, against a bar of 0.35 and 1.42 for predicting no change", "least_change_taken_as_resolved": "0.95 eV"}}}, "warnings": ["Nothing tests how far the two crystals would react in time, or whether this interface could be grown. Other faces, endings or oxygen contents can give very different values."], "substrate": {"formula": "CaMg2Sb2", "space_group": "P-3m1", "lattice_lengths_A": [4.652, 4.652, 7.538], "face": "(0001)", "cells_in_the_ending": 1, "outer_planes_before_relaxing": "Mg, Sb at 0.9 Å, Ca at 2.8 Å", "on_the_relaxed_bare_face": "each element's outermost atom lies at a depth of 0.0 Å for Mg, 0.6 Å for Sb and 2.6 Å for Ca", "hse06_gap_eV": 1.17, "r2scan_rvv10_gap_without_spin_orbit_coupling_eV": 1.15, "spin_orbit_coupling_included": true, "bare_ionisation_energy_eV": 3.88, "bare_electron_affinity_eV": 2.71}, "film": {"formula": "BaSiF6", "space_group": "R-3m", "lattice_lengths_A": [7.131, 7.131, 6.939], "face": "(11-20)", "cells_in_the_ending": 1, "outer_planes_before_relaxing": "F₂, BaSiF₂ at 1.2 Å, F₂ at 2.4 Å", "on_the_relaxed_bare_face": "each element's outermost atom lies at a depth of 0.0 Å for F, 1.1 Å for Si and 1.3 Å for Ba", "note": "The lattice lengths are the unstrained crystal's, and the bare levels the strained film's.", "hse06_gap_eV": 10.32, "r2scan_rvv10_gap_without_spin_orbit_coupling_eV": 8.84, "spin_orbit_coupling_included": true, "bare_ionisation_energy_eV": 10.43, "bare_electron_affinity_eV": 0.11}, "fit": "2 cells of BaSiF₆(11-20) on 3 of CaMg₂Sb₂(0001), with [1-10-1] along [11-20], in 56.2 Å² and 141 atoms; the film is strained by +0.6% and −2.1% in the plane and +0.9% along its normal", "values": {"valence_offset_eV": -7.31, "conduction_offset_eV": 1.83, "work_of_separation_J_per_m2": 0.46, "shortest_distance_across_A": 2.04, "interface_dipole_eV": -0.76, "alignment": "straddling (type I), with the lower conduction edge in CaMg₂Sb₂ and the higher valence edge in CaMg₂Sb₂"}, "standard_errors": {}, "definitions": {"valence_offset_eV": "The film's valence edge less the substrate's.", "conduction_offset_eV": "The film's conduction edge less the substrate's.", "work_of_separation_J_per_m2": "The energy to part the interface into two relaxed slabs, with the film still strained.", "shortest_distance_across_A": "The shortest distance between an atom of the substrate and one of the film.", "interface_dipole_eV": "How far joining raises the film's levels against the substrate's, from where a common vacuum level puts them."}, "search": ["the learned potential PET-MAD, with D3's dispersion, relaxed 32 placings, and has a work of separation of 0.69 J/m² for this one", "CaMg₂Sb₂ ends, before relaxing and in one cell of its face, in Mg, Sb at 0.9 Å, Ca at 2.8 Å", "BaSiF₆ ends, before relaxing and in one cell of its face, in F₂, BaSiF₂ at 1.2 Å, F₂ at 2.4 Å"], "other_endings": [], "bonding": "shortest distance across 2.04 Å (F–Mg, the film's atom first); contacts within 1.17 times their covalent radii and 0.7 Å of both atoms' shortest: F–Mg 3.6 per nm² at 2.04 Å, Ba–Sb 1.8 per nm² at 4.01 Å, Ba–Mg 1.8 per nm² at 4.05 Å", "structure": {"cell_A": [[4.652, 0.0, 0.0], [-2.326, 12.086, 0.0], [0.0, 0.0, 57.6]], "symbols": "Mg Sb Ca Sb Mg Mg Sb Ca Sb Mg Mg Sb Ca Sb Mg Mg Sb Ca Sb Mg Mg Sb Ca Sb Mg Mg Sb Ca Sb Mg Mg Sb Ca Sb Mg Mg Sb Ca Sb Mg Mg Sb Ca Sb Mg F F Ba Si F F F F F F Ba Si F F F F F F Ba Si F F F F F F Ba Si F F F F F F Ba Si F F F F F F Ba Si F F F F F F Ba Si F F F F F F Ba Si F F F F F F Ba Si F F F F F F Ba Si F F F F F F Ba Si F F F F F F Ba Si F F F F", "substrate_atoms": 45, "positions_from_the_learned_potential_A": [[2.32, 1.35, 7.28], [-0.0, 2.69, 7.88], [0.0, 0.0, 9.83], [2.33, 1.34, 11.66], [0.0, 2.69, 12.59], [2.33, 1.34, 14.57], [0.0, 2.69, 15.49], [0.0, 0.0, 17.35], [2.33, 1.34, 19.2], [0.0, 2.69, 20.13], [2.33, 1.34, 22.1], [-0.0, 2.72, 22.99], [-0.0, 0.07, 24.76], [2.33, 1.38, 26.53], [0.0, 2.51, 27.62], [-0.0, 5.38, 7.28], [2.32, 6.72, 7.88], [2.33, 4.03, 9.83], [0.0, 5.37, 11.66], [2.33, 6.71, 12.59], [0.0, 5.37, 14.57], [2.33, 6.71, 15.49], [2.33, 4.03, 17.35], [0.0, 5.37, 19.2], [2.33, 6.71, 20.13], [0.0, 5.37, 22.1], [2.32, 6.7, 23.01], [2.32, 4.09, 25.0], [-0.02, 5.31, 27.02], [2.29, 6.79, 27.71], [2.32, 9.4, 7.28], [-0.0, 10.75, 7.88], [0.0, 8.06, 9.83], [2.33, 9.4, 11.66], [0.0, 10.74, 12.59], [2.33, 9.4, 14.57], [0.0, 10.74, 15.49], [0.0, 8.06, 17.35], [2.33, 9.4, 19.2], [0.0, 10.74, 20.13], [2.33, 9.4, 22.1], [-0.0, 10.72, 22.98], [-0.01, 7.91, 24.92], [2.31, 9.38, 26.62], [-0.01, 10.78, 26.98], [-0.23, 5.34, 50.32], [1.13, 10.18, 50.31], [0.46, 7.76, 49.03], [2.2, 10.78, 49.19], [-1.7, 9.24, 49.16], [2.61, 6.28, 49.16], [1.15, 10.23, 47.94], [-0.23, 5.29, 47.95], [-0.79, 8.29, 46.67], [1.7, 7.23, 46.67], [-0.13, 10.78, 45.53], [2.78, 7.76, 45.47], [-1.19, 6.22, 45.48], [2.1, 9.31, 45.48], [1.69, 7.23, 44.29], [-0.79, 8.29, 44.29], [-0.21, 5.27, 43.07], [1.11, 10.25, 43.07], [0.45, 7.76, 41.88], [2.2, 10.78, 41.88], [-1.77, 9.23, 41.88], [2.68, 6.29, 41.88], [1.11, 10.25, 40.69], [-0.21, 5.27, 40.69], [-0.79, 8.29, 39.47], [1.69, 7.23, 39.47], [-0.13, 10.78, 38.29], [2.78, 7.76, 38.29], [-1.19, 6.21, 38.29], [2.09, 9.31, 38.29], [1.69, 7.23, 37.1], [-0.79, 8.29, 37.1], [-0.21, 5.27, 35.88], [1.11, 10.25, 35.88], [0.46, 7.75, 34.77], [2.2, 10.78, 34.72], [-1.75, 9.24, 34.7], [2.67, 6.27, 34.64], [1.14, 10.21, 33.5], [-0.19, 5.26, 33.5], [-0.94, 8.31, 32.33], [1.57, 7.27, 32.03], [1.0, 4.75, 31.14], [2.82, 7.78, 31.0], [-1.17, 6.21, 31.11], [2.09, 9.31, 30.86], [1.91, 7.16, 29.66], [-0.63, 8.29, 29.98], [-1.39, 11.38, 50.32], [2.3, 4.13, 50.31], [1.62, 1.72, 49.03], [3.36, 4.74, 49.19], [-0.54, 3.19, 49.16], [3.78, 0.24, 49.16], [2.31, 4.19, 47.94], [-1.4, 11.33, 47.95], [0.37, 2.25, 46.67], [2.86, 1.19, 46.67], [1.03, 4.74, 45.53], [3.94, 1.72, 45.47], [-0.03, 0.17, 45.48], [3.26, 3.26, 45.48], [2.85, 1.19, 44.29], [0.38, 2.25, 44.29], [-1.37, 11.31, 43.07], [2.27, 4.21, 43.07], [1.61, 1.72, 41.88], [3.36, 4.74, 41.88], [-0.61, 3.19, 41.88], [3.84, 0.25, 41.88], [2.27, 4.21, 40.69], [-1.37, 11.31, 40.69], [0.38, 2.25, 39.47], [2.85, 1.19, 39.47], [1.03, 4.74, 38.29], [3.94, 1.72, 38.29], [-0.03, 0.17, 38.29], [3.26, 3.27, 38.29], [2.85, 1.19, 37.1], [0.38, 2.25, 37.1], [-1.37, 11.31, 35.88], [2.27, 4.21, 35.88], [1.62, 1.72, 34.77], [3.36, 4.73, 34.7], [-0.6, 3.18, 34.67], [3.83, 0.22, 34.67], [2.3, 4.19, 33.48], [-1.38, 11.32, 33.5], [0.42, 2.27, 31.98], [2.95, 1.2, 32.3], [-0.13, 10.75, 31.28], [3.86, 1.67, 30.96], [-0.02, 0.15, 30.94], [3.17, 3.22, 30.92], [2.7, 1.04, 29.96], [0.16, 2.2, 29.59]], "relaxed_positions_A": [[2.32, 1.35, 7.28], [-0.0, 2.69, 7.88], [0.0, 0.0, 9.83], [2.33, 1.34, 11.66], [0.0, 2.69, 12.59], [2.33, 1.34, 14.57], [0.0, 2.69, 15.49], [0.0, 0.0, 17.35], [2.33, 1.34, 19.2], [0.0, 2.69, 20.13], [2.33, 1.34, 22.1], [-0.0, 2.72, 23.01], [-0.01, 0.08, 24.75], [2.32, 1.38, 26.58], [-0.01, 2.49, 27.62], [-0.0, 5.38, 7.28], [2.32, 6.72, 7.88], [2.33, 4.03, 9.83], [0.0, 5.37, 11.66], [2.33, 6.71, 12.59], [0.0, 5.37, 14.57], [2.33, 6.71, 15.49], [2.33, 4.03, 17.35], [0.0, 5.37, 19.2], [2.33, 6.71, 20.13], [0.0, 5.37, 22.1], [2.32, 6.71, 23.06], [2.32, 4.08, 24.97], [-0.03, 5.29, 27.13], [2.29, 6.78, 27.72], [2.32, 9.4, 7.28], [-0.0, 10.75, 7.88], [0.0, 8.06, 9.83], [2.33, 9.4, 11.66], [0.0, 10.74, 12.59], [2.33, 9.4, 14.57], [0.0, 10.74, 15.49], [0.0, 8.06, 17.35], [2.33, 9.4, 19.2], [0.0, 10.74, 20.13], [2.33, 9.4, 22.1], [-0.0, 10.72, 23.03], [-0.01, 7.94, 24.94], [2.31, 9.41, 26.8], [-0.01, 10.8, 26.97], [-0.21, 5.29, 50.23], [1.16, 10.12, 50.23], [0.48, 7.7, 48.95], [2.23, 10.72, 49.1], [-1.67, 9.18, 49.08], [2.64, 6.22, 49.08], [1.18, 10.17, 47.86], [-0.21, 5.23, 47.87], [-0.76, 8.23, 46.59], [1.72, 7.18, 46.59], [-0.1, 10.73, 45.44], [2.8, 7.71, 45.39], [-1.16, 6.16, 45.4], [2.12, 9.25, 45.4], [1.72, 7.18, 44.21], [-0.76, 8.23, 44.21], [-0.18, 5.21, 42.99], [1.14, 10.2, 42.99], [0.48, 7.71, 41.8], [2.22, 10.73, 41.8], [-1.75, 9.18, 41.8], [2.7, 6.24, 41.8], [1.14, 10.2, 40.61], [-0.18, 5.21, 40.61], [-0.76, 8.23, 39.39], [1.72, 7.18, 39.39], [-0.1, 10.73, 38.2], [2.8, 7.71, 38.2], [-1.16, 6.16, 38.2], [2.12, 9.26, 38.2], [1.72, 7.18, 37.01], [-0.76, 8.23, 37.01], [-0.18, 5.21, 35.79], [1.14, 10.2, 35.79], [0.49, 7.7, 34.61], [2.22, 10.73, 34.61], [-1.74, 9.19, 34.64], [2.71, 6.23, 34.57], [1.15, 10.18, 33.41], [-0.15, 5.18, 33.43], [-0.91, 8.23, 32.35], [1.59, 7.19, 32.05], [1.02, 4.69, 30.95], [2.84, 7.7, 31.02], [-1.17, 6.13, 31.17], [2.13, 9.23, 30.89], [1.94, 7.09, 29.7], [-0.58, 8.19, 30.02], [-1.37, 11.33, 50.23], [2.32, 4.08, 50.23], [1.65, 1.66, 48.95], [3.39, 4.68, 49.1], [-0.51, 3.14, 49.08], [3.8, 0.18, 49.08], [2.34, 4.13, 47.86], [-1.37, 11.28, 47.87], [0.4, 2.19, 46.59], [2.89, 1.14, 46.59], [1.06, 4.68, 45.44], [3.97, 1.66, 45.39], [0.0, 0.12, 45.4], [3.29, 3.21, 45.4], [2.88, 1.14, 44.21], [0.4, 2.19, 44.21], [-1.34, 11.26, 42.99], [2.3, 4.16, 42.99], [1.64, 1.66, 41.8], [3.39, 4.68, 41.8], [-0.58, 3.13, 41.8], [3.86, 0.19, 41.8], [2.3, 4.16, 40.61], [-1.34, 11.26, 40.61], [0.4, 2.19, 39.39], [2.88, 1.14, 39.39], [1.06, 4.69, 38.2], [3.97, 1.66, 38.2], [-0.0, 0.11, 38.2], [3.28, 3.21, 38.2], [2.88, 1.14, 37.01], [0.4, 2.19, 37.01], [-1.34, 11.26, 35.79], [2.3, 4.16, 35.79], [1.64, 1.66, 34.6], [3.39, 4.68, 34.6], [-0.58, 3.13, 34.61], [3.86, 0.18, 34.61], [2.3, 4.16, 33.41], [-1.35, 11.25, 33.41], [0.49, 2.2, 32.0], [3.04, 1.13, 32.34], [-0.11, 10.69, 31.02], [3.91, 1.63, 30.98], [0.0, 0.1, 30.9], [3.23, 3.2, 31.03], [2.69, 1.06, 30.01], [0.17, 2.19, 29.63]], "largest_force_eV_per_A": 0.13}, "run_times": ["structure search with the learned potential PET-MAD and D3 (141 atoms): 548 s on 16 vCPUs (AMD EPYC).", "r²SCAN+rVV10 potentials and edges of a bulk crystal in our DFT code, 2 runs (5 to 8 atoms): 6 to 7 s each on 16 vCPUs (Intel Xeon).", "HSE06 band edges of a bulk crystal in our DFT code, 2 runs (5 to 8 atoms): 7 to 8 s each on 16 vCPUs (AMD EPYC).", "r²SCAN+rVV10 relaxation of a slab in our DFT code, 3 runs (45 to 141 atoms): 43 to 2,308 s each on 16 vCPUs (Intel Xeon).", "r²SCAN+rVV10 single point of a slab in our DFT code, 3 runs (45 to 141 atoms): 42 to 225 s each on 16 vCPUs (Intel Xeon)."]}